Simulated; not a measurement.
{"formula": "FrLa2CuS4", "space_group": "Cmcm", "property": "band gap", "method": {"name": "HSE06, without phonons or spin–orbit coupling, but for the values that name the coupling", "program": "dft", "known_error": "In our tests on 80 compounds of Cu or Ag, HSE06 missed the measured gap by 0.35 eV on average, and was usually too narrow."}, "notes": ["The change that spin–orbit coupling makes to the gap is from HSE06 made self-consistent with it.", "Coordinates of k are in the reciprocal axes of the conventional cell.", "The remaining notes are on the crystal's structure and ground state.", "Nearly all the compounds of Fr from which the hull is built are copies of like elements' compounds, so a missing competing phase is likelier than usual."], "structure": {"cell": {"a": 4.177, "b": 14.71, "c": 14.209}, "sites": [["Fr", "4c", 0, 0.1015, 0.25], ["La", "8f", 0, 0.3655, 0.0588], ["Cu", "4c", 0, 0.8295, 0.25], ["S", "4a", 0, 0, 0], ["S", "4c", 0, 0.4118, 0.25], ["S", "8f", 0, 0.256, 0.611]], "relaxed_in": "r²SCAN+rVV10", "starting_structure": "a guess, made by putting other elements into another crystal's structure, with its cell estimated from like compounds, by learned potentials and a fit to DFT's volumes"}, "values": {"band_gap_eV": 1.92, "gap_type": "indirect, but nearly direct", "valence_top_at": "zone-boundary point k = (0, 1, 0.5)", "conduction_bottom_at": "zone-boundary point k = (0, 1, 0)", "least_direct_gap_eV": 1.95, "least_direct_gap_at": "zone-boundary point k = (0, 1, 0)", "band_gap_with_spin_orbit_eV": 1.91, "least_direct_gap_with_spin_orbit_eV": 1.94}, "ground_state": {"method": "r²SCAN+rVV10", "program": "dft", "energy_above_hull_meV_per_atom": 0, "band_gap_eV": 1.18, "band_gap_with_spin_orbit_eV": 1.17, "magnetic_order": "none"}, "notes_on_the_results": {"notes": ["At their nearest, the two edges' k-points lie 0.22 Å⁻¹ apart."]}, "run_times": {"this_property": ["HSE06 single point with band energies, 2 runs (16 atoms): 12 s (12 k-points, bands at 2 k-points) and 24 s (24 k-points, bands at 3 k-points) on 32 vCPUs (Intel Xeon).", "HSE06+SOC single point with band energies (16 atoms, 12 k-points, bands at 2 k-points): 17 min on 32 vCPUs (Intel Xeon).", "Together these used 9.6 vCPU-hours."]}}